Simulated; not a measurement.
{"material": "Pnma YF₃(101) on P-3m1 La₂O₂S(0001)", "family": "junctions of semiconductors and insulators", "design": {"substrate": "La2O2S", "film": "YF3", "fit": 1}, "method": "One abrupt interface between two stoichiometric slabs in vacuum, at 0 K, with the film strained to the substrate. Indices are on the axes of each space group's standard setting. Each crystal was relaxed beforehand in r²SCAN+rVV10 in VASP. The learned potential PET-MAD ranked its faces and endings, and with D3 chose the arrangement, and but for magnetic metals and some other magnets set the film's thinning and inner displacements and each slab's far face, which DFT holds as they are. r²SCAN+rVV10 in our DFT code (PAW, 480 eV, dipole correction) relaxed up to 6 Å on each side of the interface, and the same atoms of each slab alone, for up to three pairs of endings. The values are those of the pair with the highest work of separation less the cost of its two cuts, which is the potential's less what the bare slabs gain in DFT. Band edges are those of the unstrained bulk crystals in HSE06, plus any spin–orbit shift from r²SCAN in VASP, lined up by the atoms' potentials in each slab's middle, and followed to the interface along any field there.", "check_against_measurements": {"summary": "The valence offsets were compared with published measurements on 103 pairs, whatever face was measured, and the conduction offsets on 40, many of them derived from measured gaps. They were 0.91 and 0.93 eV off (root mean square). Half of the valence offsets were within 0.38 eV, but 19 missed by over 1 eV, and the worst by 3.9 eV. Sorted afterwards, those with a face that is said to be made neutral by a partly filled plane, or with a warning of a field, did no better than predicting no change, and those with a gap of over 6 eV were about 1.2 eV off. The work and the dipole are unchecked. About a fifth of the library was added after this comparison: most of its magnets, ordered alloys and semimetals, every crystal of over 24 atoms, and those with Pr, Nd or a noble gas.", "properties": {"valence offset": {"bar": "missed, with a mean error in a change of 0.92 eV, against a bar of 0.35 and 1.76 for predicting no change", "least_change_taken_as_resolved": "0.95 eV"}, "conduction offset": {"bar": "missed, with a mean error in a change of 0.70 eV, against a bar of 0.35 and 1.42 for predicting no change", "least_change_taken_as_resolved": "0.95 eV"}}}, "warnings": ["Nothing tests how far the two crystals would react in time, or whether this interface could be grown. Other faces, endings or oxygen contents can give very different values."], "caution": "Some of these results are doubtful; see the notes after them.", "substrate": {"formula": "La2O2S", "space_group": "P-3m1", "lattice_lengths_A": [4.042, 4.042, 6.931], "face": "(0001)", "cells_in_the_ending": 1, "outer_planes_before_relaxing": "O, La at 0.6 Å, S at 2.6 Å", "on_the_relaxed_bare_face": "each element's outermost atom lies at a depth of 0.0 Å for O, 0.6 Å for La and 2.5 Å for S", "hse06_gap_eV": 4.08, "r2scan_rvv10_gap_without_spin_orbit_coupling_eV": 3.34, "spin_orbit_coupling_included": true, "bare_ionisation_energy_eV": 5.58, "bare_electron_affinity_eV": 1.49}, "film": {"formula": "YF3", "space_group": "Pnma", "lattice_lengths_A": [6.37, 6.835, 4.34], "face": "(101)", "cells_in_the_ending": 1, "outer_planes_before_relaxing": "F, F at 0.6 Å, F₂ at 1.0 Å, Y at 1.3 Å (the cut goes through a plane of F₂, and leaves it partly filled, with F)", "on_the_relaxed_bare_face": "each element's outermost atom lies at a depth of 0.0 Å for F and 1.2 Å for Y", "note": "The lattice lengths are the unstrained crystal's, and the bare levels the strained film's.", "hse06_gap_eV": 10.31, "r2scan_rvv10_gap_without_spin_orbit_coupling_eV": 8.72, "spin_orbit_coupling_included": true, "bare_ionisation_energy_eV": 10.76, "bare_electron_affinity_eV": 0.44}, "fit": "1 cell of YF₃(101) on 4 of La₂O₂S(0001), with [010] along [1-100], in 56.6 Å² and 156 atoms; the film is strained by +4.9% and +2.4% in the plane and −2.5% along its normal", "values": {"valence_offset_eV": -3.98, "conduction_offset_eV": 2.25, "work_of_separation_J_per_m2": 1.35, "shortest_distance_across_A": 2.19, "interface_dipole_eV": 1.2, "alignment": "straddling (type I), with the lower conduction edge in La₂O₂S and the higher valence edge in La₂O₂S"}, "standard_errors": {}, "definitions": {"valence_offset_eV": "The film's valence edge less the substrate's.", "conduction_offset_eV": "The film's conduction edge less the substrate's.", "work_of_separation_J_per_m2": "The energy to part the interface into two relaxed slabs, with the film still strained.", "shortest_distance_across_A": "The shortest distance between an atom of the substrate and one of the film.", "interface_dipole_eV": "How far joining raises the film's levels against the substrate's, from where a common vacuum level puts them."}, "search": ["the learned potential PET-MAD, with D3's dispersion, relaxed 32 placings, and has a work of separation of 1.40 J/m² for this one", "La₂O₂S ends, before relaxing and in one cell of its face, in O, La at 0.6 Å, S at 2.6 Å", "YF₃ ends, before relaxing and in one cell of its face, in F, F at 0.6 Å, F₂ at 1.0 Å, Y at 1.3 Å (the cut goes through a plane of F₂, and leaves it partly filled, with F)"], "other_endings": [], "bonding": "shortest distance across 2.19 Å (Y–O, the film's atom first); contacts within 1.17 times their covalent radii and 0.7 Å of both atoms' shortest: Y–O 5.3 per nm² at 2.19–2.34 Å, F–La 14.1 per nm² at 2.39–2.92 Å", "structure": {"cell_A": [[0.0, 7.002, 0.0], [-8.085, 0.0, 0.0], [0.0, 0.0, 56.0]], "symbols": "O La S La O O La S La O O La S La O O La S La O O La S La O O La S La O O La S La O O La S La O O La S La O O La S La O O La S La O O La S La O F F F F Y Y F F F F Y Y F F F F F F F F Y Y F F F F Y Y F F F F F F F F Y Y F F F F Y Y F F F F F F F F Y Y F F F F Y Y F F F F F F F F Y Y F F F F Y Y F F F F F F F F Y Y F F F F Y Y F F F F", "substrate_atoms": 60, "positions_from_the_learned_potential_A": [[-4.05, 2.33, 7.54], [-2.03, 1.16, 8.1], [-4.05, 0.0, 10.07], [-4.05, 2.33, 12.03], [-2.02, 1.17, 12.66], [-4.04, 2.33, 14.44], [-2.02, 1.17, 15.08], [-4.04, 0.0, 17.02], [-4.04, 2.33, 18.96], [-2.02, 1.17, 19.59], [-4.04, 2.33, 21.37], [-2.03, 1.18, 22.02], [-4.03, 0.03, 23.92], [-4.09, 2.24, 25.93], [-2.15, 1.23, 26.78], [-6.07, 5.83, 7.54], [-4.05, 4.66, 8.1], [-6.07, 3.5, 10.07], [-6.07, 5.83, 12.03], [-4.04, 4.67, 12.66], [-6.06, 5.83, 14.44], [-4.04, 4.67, 15.08], [-6.06, 3.5, 17.02], [-6.06, 5.83, 18.96], [-4.04, 4.67, 19.59], [-6.06, 5.83, 21.37], [-4.04, 4.67, 22.02], [-6.07, 3.48, 23.9], [-6.13, 5.81, 25.84], [-4.03, 4.99, 26.43], [-0.01, 2.33, 7.54], [-6.07, 1.16, 8.1], [-0.0, 0.0, 10.07], [-0.01, 2.33, 12.03], [-6.06, 1.17, 12.66], [-0.0, 2.33, 14.44], [-6.06, 1.17, 15.08], [0.0, 0.0, 17.02], [-0.0, 2.33, 18.96], [-6.06, 1.17, 19.59], [-0.0, 2.33, 21.37], [-6.06, 1.17, 22.01], [-0.02, 0.01, 23.95], [-7.97, 2.31, 25.97], [-6.0, 1.0, 26.52], [-2.03, 5.83, 7.54], [-0.01, 4.66, 8.1], [-2.03, 3.5, 10.07], [-2.03, 5.83, 12.03], [-0.0, 4.67, 12.66], [-2.02, 5.83, 14.44], [-0.0, 4.67, 15.08], [-2.02, 3.5, 17.02], [-2.02, 5.83, 18.96], [-0.0, 4.67, 19.59], [-2.02, 5.83, 21.37], [-0.01, 4.66, 22.02], [-2.02, 3.48, 24.0], [-1.97, 5.88, 25.98], [-0.03, 4.59, 26.55], [-7.05, 0.99, 48.46], [-2.9, 0.99, 47.86], [-4.74, 3.09, 47.66], [-4.74, 5.9, 47.66], [-0.82, 0.99, 47.23], [-5.18, 1.0, 46.98], [-1.49, 3.23, 46.98], [-1.49, 5.76, 46.98], [-7.2, 2.45, 46.45], [-7.2, 6.54, 46.45], [-3.61, 4.5, 46.41], [-7.98, 4.49, 45.84], [-3.72, 2.3, 45.57], [-3.72, 6.69, 45.57], [-5.61, 4.49, 45.2], [-1.16, 0.99, 45.08], [-1.95, 4.49, 44.68], [-5.75, 0.99, 44.51], [-7.58, 3.21, 44.02], [-7.59, 5.78, 44.02], [-3.48, 0.99, 43.77], [-7.83, 0.99, 43.3], [-4.09, 3.21, 43.21], [-4.09, 5.78, 43.22], [-1.7, 2.29, 42.93], [-1.7, 6.7, 42.93], [-6.02, 4.49, 42.85], [-2.35, 4.49, 42.4], [-6.31, 2.29, 42.11], [-6.31, 6.69, 42.11], [-0.06, 4.5, 41.67], [-3.82, 0.99, 41.56], [-4.52, 4.5, 41.1], [-0.2, 0.98, 40.99], [-2.04, 3.19, 40.55], [-2.04, 5.79, 40.55], [-5.99, 1.0, 40.26], [-2.33, 0.99, 39.81], [-6.65, 3.19, 39.73], [-6.65, 5.78, 39.73], [-4.26, 2.29, 39.43], [-4.26, 6.7, 39.43], [-0.5, 4.49, 39.36], [-4.92, 4.49, 38.9], [-0.79, 2.29, 38.61], [-0.79, 6.69, 38.61], [-2.62, 4.5, 38.18], [-6.38, 0.99, 38.07], [-7.09, 4.5, 37.6], [-2.77, 0.98, 37.5], [-4.6, 3.19, 37.06], [-4.6, 5.79, 37.06], [-0.47, 1.0, 36.77], [-4.89, 0.99, 36.31], [-1.13, 3.19, 36.24], [-1.12, 5.78, 36.24], [-6.82, 2.29, 35.94], [-6.83, 6.7, 35.94], [-3.07, 4.49, 35.86], [-7.48, 4.49, 35.41], [-3.35, 2.29, 35.12], [-3.35, 6.69, 35.12], [-5.18, 4.5, 34.68], [-0.86, 0.99, 34.57], [-1.57, 4.5, 34.11], [-5.33, 0.98, 34.0], [-7.16, 3.19, 33.56], [-7.16, 5.79, 33.56], [-3.03, 1.0, 33.27], [-7.46, 0.97, 32.85], [-3.68, 3.19, 32.77], [-3.7, 5.83, 32.76], [-1.28, 2.28, 32.45], [-1.3, 6.71, 32.45], [-5.61, 4.46, 32.41], [-1.93, 4.51, 31.94], [-5.87, 2.19, 31.69], [-5.88, 6.58, 31.43], [-7.75, 4.54, 31.23], [-3.49, 1.08, 30.94], [-4.02, 4.52, 30.73], [-7.81, 0.95, 30.48], [-1.67, 3.16, 30.1], [-1.66, 5.85, 30.09], [-5.6, 1.07, 29.76], [-1.87, 1.06, 29.14], [-6.12, 3.36, 29.55], [-6.23, 5.9, 28.72], [-3.94, 2.31, 28.61], [-3.85, 6.78, 28.8], [-0.1, 4.55, 28.9], [-4.35, 4.56, 28.57], [-0.13, 2.35, 28.34], [-0.55, 6.64, 28.04], [-2.18, 4.38, 28.02], [-5.87, 3.55, 27.14]], "relaxed_positions_A": [[-4.05, 2.33, 7.54], [-2.03, 1.16, 8.1], [-4.05, 0.0, 10.07], [-4.05, 2.33, 12.03], [-2.02, 1.17, 12.66], [-4.04, 2.33, 14.44], [-2.02, 1.17, 15.08], [-4.04, 0.0, 17.02], [-4.04, 2.33, 18.96], [-2.02, 1.17, 19.59], [-4.04, 2.33, 21.37], [-2.03, 1.18, 22.01], [-4.03, 0.03, 23.94], [-4.1, 2.25, 25.92], [-2.15, 1.23, 26.79], [-6.07, 5.83, 7.54], [-4.05, 4.66, 8.1], [-6.07, 3.5, 10.07], [-6.07, 5.83, 12.03], [-4.04, 4.67, 12.66], [-6.06, 5.83, 14.44], [-4.04, 4.67, 15.08], [-6.06, 3.5, 17.02], [-6.06, 5.83, 18.96], [-4.04, 4.67, 19.59], [-6.06, 5.83, 21.37], [-4.04, 4.67, 22.02], [-6.07, 3.47, 23.92], [-6.12, 5.81, 25.83], [-4.03, 4.96, 26.43], [-0.01, 2.33, 7.54], [-6.07, 1.16, 8.1], [-0.0, 0.0, 10.07], [-0.01, 2.33, 12.03], [-6.06, 1.17, 12.66], [0.0, 2.33, 14.44], [-6.06, 1.17, 15.08], [0.0, 0.0, 17.02], [0.0, 2.33, 18.96], [-6.06, 1.17, 19.59], [0.0, 2.33, 21.37], [-6.06, 1.17, 22.0], [-0.02, 0.02, 23.96], [-7.97, 2.31, 25.97], [-6.0, 1.0, 26.56], [-2.03, 5.83, 7.54], [-0.01, 4.66, 8.1], [-2.03, 3.5, 10.07], [-2.03, 5.83, 12.03], [0.0, 4.67, 12.66], [-2.02, 5.83, 14.44], [0.0, 4.67, 15.08], [-2.02, 3.5, 17.02], [-2.02, 5.83, 18.96], [0.0, 4.67, 19.59], [-2.02, 5.83, 21.37], [-0.01, 4.66, 22.01], [-2.01, 3.48, 24.01], [-1.98, 5.87, 25.96], [-0.03, 4.59, 26.56], [-7.03, 0.99, 48.43], [-2.87, 0.99, 47.83], [-4.72, 3.09, 47.63], [-4.72, 5.9, 47.63], [-0.79, 0.99, 47.19], [-5.15, 0.99, 46.95], [-1.46, 3.22, 46.94], [-1.47, 5.76, 46.94], [-7.18, 2.45, 46.42], [-7.18, 6.54, 46.42], [-3.58, 4.49, 46.37], [-7.96, 4.49, 45.81], [-3.7, 2.3, 45.53], [-3.69, 6.68, 45.53], [-5.58, 4.49, 45.17], [-1.14, 0.99, 45.04], [-1.93, 4.49, 44.65], [-5.73, 0.99, 44.47], [-7.56, 3.21, 43.99], [-7.56, 5.77, 43.99], [-3.46, 0.99, 43.73], [-7.81, 0.99, 43.27], [-4.06, 3.21, 43.18], [-4.06, 5.77, 43.18], [-1.67, 2.29, 42.9], [-1.68, 6.7, 42.89], [-6.0, 4.49, 42.82], [-2.33, 4.49, 42.37], [-6.28, 2.29, 42.08], [-6.29, 6.69, 42.08], [-0.04, 4.5, 41.64], [-3.8, 0.98, 41.53], [-4.5, 4.49, 41.06], [-0.18, 0.98, 40.96], [-2.02, 3.19, 40.52], [-2.02, 5.79, 40.52], [-5.97, 0.99, 40.23], [-2.3, 0.99, 39.77], [-6.63, 3.19, 39.7], [-6.62, 5.78, 39.7], [-4.24, 2.29, 39.4], [-4.24, 6.7, 39.4], [-0.48, 4.49, 39.32], [-4.89, 4.49, 38.87], [-0.76, 2.29, 38.58], [-0.76, 6.69, 38.58], [-2.6, 4.5, 38.14], [-6.36, 0.98, 38.04], [-7.06, 4.49, 37.57], [-2.74, 0.98, 37.46], [-4.58, 3.19, 37.02], [-4.58, 5.79, 37.02], [-0.45, 0.99, 36.73], [-4.86, 0.99, 36.28], [-1.11, 3.19, 36.2], [-1.1, 5.78, 36.21], [-6.8, 2.29, 35.91], [-6.8, 6.7, 35.9], [-3.04, 4.49, 35.83], [-7.46, 4.49, 35.38], [-3.32, 2.29, 35.09], [-3.33, 6.69, 35.09], [-5.16, 4.5, 34.65], [-0.84, 0.98, 34.54], [-1.54, 4.49, 34.07], [-5.31, 0.98, 33.97], [-7.14, 3.19, 33.53], [-7.14, 5.79, 33.53], [-3.01, 0.99, 33.24], [-7.44, 0.96, 32.78], [-3.66, 3.19, 32.75], [-3.68, 5.83, 32.74], [-1.27, 2.27, 32.44], [-1.29, 6.7, 32.43], [-5.6, 4.46, 32.36], [-1.93, 4.51, 31.9], [-5.85, 2.18, 31.67], [-5.87, 6.58, 31.41], [-7.75, 4.54, 31.23], [-3.47, 1.08, 30.93], [-4.0, 4.52, 30.71], [-7.8, 0.95, 30.46], [-1.66, 3.15, 30.1], [-1.64, 5.86, 30.08], [-5.6, 1.08, 29.71], [-1.87, 1.07, 29.11], [-6.11, 3.37, 29.57], [-6.22, 5.9, 28.74], [-3.93, 2.31, 28.61], [-3.85, 6.78, 28.78], [-0.09, 4.56, 28.88], [-4.36, 4.56, 28.56], [-0.12, 2.36, 28.34], [-0.52, 6.66, 28.04], [-2.18, 4.4, 28.04], [-5.89, 3.56, 27.17]], "largest_force_eV_per_A": 0.061}, "notes_on_the_results": {"warnings": ["In the slab of YF₃, the elements' potentials have shifted from the bulk's by amounts that differ by 0.38 eV, and their mean places its edges.", "YF₃'s bare levels, and so the dipole, are those of its partly filled plane, and may be far from a real surface's. So may the line-up, where the crystals hardly bond.", "The joined cell has rearranged, moving an atom of F in YF₃ by 1.2 Å, and another search could end elsewhere.", "The crystals have begun to react or mix, and the values include that. These atoms have lost at least half of their shortest bonds to their own crystal, and are bonded to the other: 1 F of YF₃ (from Y to La)."]}, "run_times": ["structure search with the learned potential PET-MAD and D3 (156 atoms): 334 s on 16 vCPUs (AMD EPYC).", "r²SCAN+rVV10 potentials and edges of a bulk crystal in our DFT code, 2 runs (5 to 16 atoms): 5 s each on 16 vCPUs (AMD EPYC).", "HSE06 band edges of a bulk crystal in our DFT code, 2 runs (5 to 16 atoms): 8 to 9 s each on 16 vCPUs (AMD EPYC, Intel Xeon).", "r²SCAN+rVV10 relaxation of a slab in our DFT code, 3 runs (60 to 156 atoms): 28 to 180 s each on 16 vCPUs (AMD EPYC, Intel Xeon).", "r²SCAN+rVV10 single point of a slab in our DFT code, 3 runs (60 to 156 atoms): 61 to 234 s each on 16 vCPUs (AMD EPYC, Intel Xeon)."]}